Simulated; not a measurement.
{"series": "Adsorption of the compounds MCl5 on fluorinated bixbyite In₂O₃(111), with 3.4 bridging F per nm²", "what_changes": "the central atom M", "about": "These values are gathered from the members' own records, and the series may have further members that aren't given here. A pair of members is compared in the methods that have both. The methods disagree on it if two put it in opposite orders, each by more than any stated margin, and it's otherwise too close to tell if one is within that margin. Signs are counted likewise. A percentage is null where the mean size is within the margin. Agreement between methods doesn't show that they're right.", "quantities": [{"quantity": "adsorption energy, in eV", "methods_and_checks": ["Plane-wave PAW DFT, with one adsorbate in a periodic slab's cell. A learned potential proposed the poses, r²SCAN+rVV10 relaxed the best, and the other functionals took its lowest structure, which they relaxed again on metals and left as it was elsewhere, so another form may be lower in them. Each value is for the lowest structure found in which the adsorbate stays whole, counted from the clean slab and the free adsorbate, and is negative for binding. A member that reacted in every start, or in effect in its lowest structure, is missing. Reactions weren't searched for and no barrier was calculated, so a member with no remark on a lower product may be only metastable too. Members can also differ in their cell, as each one's coverage shows, and unlike surfaces in their slab's thickness and in how fully they're ended."], "members": [{"member": "MoCl5", "note": "0.6 per nm²; Mo bonded to the surface's O at 1.82 Å, with 1 In–F and 1 In–O bonds of the slab opened; the search also met a lower product of a reaction, at -3.75 eV in r²SCAN+rVV10; its class is unchecked against measurements", "r²SCAN+rVV10": -2.39, "rev-vdW-DF2": -1.77, "RPBE-D3": -1.61, "HSE06-D3": -2.44, "ωB97M-V": -2.5}, {"member": "TaCl5", "note": "0.6 per nm²; Ta bonded to the surface's O at 1.92 Å, with 1 In–O bond of the slab opened; its class is unchecked against measurements", "r²SCAN+rVV10": -2.27, "rev-vdW-DF2": -1.68, "RPBE-D3": -1.43, "HSE06-D3": -2.41, "ωB97M-V": -2.4}, {"member": "WCl5", "note": "0.6 per nm²; W bonded to the surface's O at 1.75 Å, with 1 W–Cl bond much stretched, with 3 In–O and 1 In–F bonds of the slab opened; its class is unchecked against measurements; its own record has a doubt", "r²SCAN+rVV10": -3.19, "rev-vdW-DF2": -2.76, "RPBE-D3": -2.59, "HSE06-D3": -3.42}], "agreement": {"margin": 0.05, "all methods": {"on_each_member's_sign": {"agree": 3, "disagree": 0}, "on_each_pair's_order": {"agree": 2, "disagree": 0, "too_close_to_tell": 1}}, "rev-vdW-DF2 against r²SCAN+rVV10": {"on_each_member's_sign": {"agree": 3, "disagree": 0}, "on_each_pair's_order": {"agree": 3, "disagree": 0}, "mean_difference": 0.547, "mean_absolute_difference_as_percent_of_the_mean_size": 20.9, "mean_absolute_difference_in_changes_between_members_as_percent_of_their_mean_size": 20.7}, "RPBE-D3 against r²SCAN+rVV10": {"on_each_member's_sign": {"agree": 3, "disagree": 0}, "on_each_pair's_order": {"agree": 3, "disagree": 0}, "mean_difference": 0.74, "mean_absolute_difference_as_percent_of_the_mean_size": 28.3, "mean_absolute_difference_in_changes_between_members_as_percent_of_their_mean_size": 26.1}, "HSE06-D3 against r²SCAN+rVV10": {"on_each_member's_sign": {"agree": 3, "disagree": 0}, "on_each_pair's_order": {"agree": 2, "disagree": 0, "too_close_to_tell": 1}, "mean_difference": -0.14, "mean_absolute_difference_as_percent_of_the_mean_size": 5.4, "mean_absolute_difference_in_changes_between_members_as_percent_of_their_mean_size": 19.6}, "ωB97M-V against r²SCAN+rVV10": {"on_each_member's_sign": {"agree": 2, "disagree": 0}, "on_each_pair's_order": {"agree": 1, "disagree": 0}, "mean_difference": -0.12, "mean_absolute_difference_as_percent_of_the_mean_size": 5.2, "mean_absolute_difference_in_changes_between_members_as_percent_of_their_mean_size": 16.7}}}]}